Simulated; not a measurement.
{"material": "P-42₁m BaTe₃(100) on I4₁/amd NbBO₄(110)", "family": "junctions of semiconductors and insulators", "design": {"substrate": "NbBO4", "film": "BaTe3", "fit": 1}, "method": "One abrupt interface between two stoichiometric slabs in vacuum, at 0 K, with the film strained to the substrate. Indices are on the axes of each space group's standard setting. Each crystal was relaxed beforehand in r²SCAN+rVV10 in VASP. The learned potential PET-MAD ranked its faces and endings, and with D3 chose the arrangement, and but for magnetic metals and some other magnets set the film's thinning and inner displacements and each slab's far face, which DFT holds as they are. r²SCAN+rVV10 in our DFT code (PAW, 480 eV, dipole correction) relaxed up to 6 Å on each side of the interface, and the same atoms of each slab alone, for up to three pairs of endings. The values are those of the pair with the highest work of separation less the cost of its two cuts, which is the potential's less what the bare slabs gain in DFT. Band edges are those of the unstrained bulk crystals in HSE06, plus any spin–orbit shift from r²SCAN in VASP, lined up by the atoms' potentials in each slab's middle, and followed to the interface along any field there.", "check_against_measurements": {"summary": "The valence offsets were compared with published measurements on 103 pairs, whatever face was measured, and the conduction offsets on 40, many of them derived from measured gaps. They were 0.91 and 0.93 eV off (root mean square). Half of the valence offsets were within 0.38 eV, but 19 missed by over 1 eV, and the worst by 3.9 eV. Sorted afterwards, those with a face that is said to be made neutral by a partly filled plane, or with a warning of a field, did no better than predicting no change, and those with a gap of over 6 eV were about 1.2 eV off. The work and the dipole are unchecked. About a fifth of the library was added after this comparison: most of its magnets, ordered alloys and semimetals, every crystal of over 24 atoms, and those with Pr, Nd or a noble gas.", "properties": {"valence offset": {"bar": "missed, with a mean error in a change of 0.92 eV, against a bar of 0.35 and 1.76 for predicting no change", "least_change_taken_as_resolved": "0.95 eV"}, "conduction offset": {"bar": "missed, with a mean error in a change of 0.70 eV, against a bar of 0.35 and 1.42 for predicting no change", "least_change_taken_as_resolved": "0.95 eV"}}}, "warnings": ["Nothing tests how far the two crystals would react in time, or whether this interface could be grown. Other faces, endings or oxygen contents can give very different values."], "caution": "Some of these results are doubtful; see the notes after them.", "substrate": {"formula": "NbBO4", "space_group": "I4_1/amd", "lattice_lengths_A": [6.216, 6.216, 5.482], "face": "(110)", "cells_in_the_ending": 1, "outer_planes_before_relaxing": "O₂, NbB at 0.8 Å, O₂ at 1.6 Å, O₂ at 2.2 Å", "on_the_relaxed_bare_face": "each element's outermost atom lies at a depth of 0.0 Å for O, 1.3 Å for B and 1.4 Å for Nb", "hse06_gap_eV": 4.3, "r2scan_rvv10_gap_without_spin_orbit_coupling_eV": 3.18, "spin_orbit_coupling_included": true, "bare_ionisation_energy_eV": 9.6, "bare_electron_affinity_eV": 5.3}, "film": {"formula": "BaTe3", "space_group": "P-42_1m", "lattice_lengths_A": [7.971, 7.971, 4.426], "face": "(100)", "cells_in_the_ending": 1, "outer_planes_before_relaxing": "Te, BaTe at 1.6 Å", "on_the_relaxed_bare_face": "each element's outermost atom lies at a depth of 0.0 Å for Te and 2.0 Å for Ba", "note": "The lattice lengths are the unstrained crystal's, and the bare levels the strained film's.", "hse06_gap_eV": 1.38, "r2scan_rvv10_gap_without_spin_orbit_coupling_eV": 1.07, "spin_orbit_coupling_included": true, "bare_ionisation_energy_eV": 5.66, "bare_electron_affinity_eV": 4.28}, "fit": "2 cells of BaTe₃(100) on 3 of NbBO₄(110), with [001] along [1-10], in 72.3 Å² and 192 atoms; the film is strained by +3.2% and −0.7% in the plane and −1.5% along its normal", "values": {"valence_offset_eV": 3.12, "conduction_offset_eV": 0.2, "work_of_separation_J_per_m2": 0.6, "shortest_distance_across_A": 2.58, "interface_dipole_eV": -0.81, "alignment": "staggered (type II), with the lower conduction edge in NbBO₄ and the higher valence edge in BaTe₃"}, "standard_errors": {}, "definitions": {"valence_offset_eV": "The film's valence edge less the substrate's.", "conduction_offset_eV": "The film's conduction edge less the substrate's.", "work_of_separation_J_per_m2": "The energy to part the interface into two relaxed slabs, with the film still strained.", "shortest_distance_across_A": "The shortest distance between an atom of the substrate and one of the film.", "interface_dipole_eV": "How far joining raises the film's levels against the substrate's, from where a common vacuum level puts them."}, "search": ["the learned potential PET-MAD, with D3's dispersion, relaxed 32 placings, and has a work of separation of 0.67 J/m² for this one", "NbBO₄ ends, before relaxing and in one cell of its face, in O₂, NbB at 0.8 Å, O₂ at 1.6 Å, O₂ at 2.2 Å", "BaTe₃ ends, before relaxing and in one cell of its face, in Te, BaTe at 1.6 Å"], "other_endings": [], "bonding": "shortest distance across 2.58 Å (Ba–O, the film's atom first); contacts within 1.17 times their covalent radii and 0.7 Å of both atoms' shortest: Ba–O 5.5 per nm² at 2.58–3.11 Å, Te–Nb 2.8 per nm² at 2.95–3.01 Å, Ba–B 1.4 per nm² at 3.30 Å", "structure": {"cell_A": [[-7.459, 4.652, 0.0], [-0.622, -9.304, 0.0], [0.0, 0.0, 56.0]], "symbols": "O O Nb B O O O O Nb B O O O O Nb B O O O O Nb B O O O O Nb B O O O O Nb B O O O O Nb B O O O O Nb B O O O O Nb B O O O O Nb B O O O O Nb B O O O O Nb B O O O O Nb B O O O O Nb B O O O O Nb B O O O O Nb B O O O O Nb B O O O O Nb B O O O O Nb B O O O O Nb B O O O O Nb B O O O O Nb B O O O O Nb B O O O O Nb B O O Te Ba Te Te Te Ba Te Te Te Ba Te Te Te Ba Te Te Te Ba Te Te Te Ba Te Te Te Ba Te Te Te Ba Te Te Te Ba Te Te Te Ba Te Te Te Ba Te Te Te Ba Te Te", "substrate_atoms": 144, "positions_from_the_learned_potential_A": [[-6.46, 1.04, 7.34], [-3.88, -1.05, 7.33], [-2.59, 0.0, 8.31], [-6.32, 2.32, 8.08], [-7.56, 2.06, 8.95], [-2.82, -2.05, 8.96], [-1.71, -4.28, 9.66], [-1.19, -0.37, 9.67], [-1.45, -2.32, 10.42], [-0.62, -9.3, 10.46], [-3.05, -3.43, 11.23], [-7.3, 3.43, 11.22], [-2.43, -1.23, 11.84], [-0.47, -3.43, 11.84], [-6.32, 2.33, 12.63], [-2.59, -0.0, 12.63], [-3.76, -0.4, 13.41], [-6.6, 0.4, 13.41], [-0.28, -1.93, 14.04], [-2.62, -2.72, 14.04], [-0.0, -0.0, 14.82], [-1.45, -2.33, 14.82], [-1.61, -1.1, 15.61], [-1.29, -3.55, 15.61], [-6.16, 1.1, 16.24], [-4.2, -1.1, 16.24], [-2.59, -0.0, 17.02], [-6.32, 2.33, 17.02], [-7.49, 1.93, 17.81], [-2.87, -1.93, 17.81], [-1.73, -4.25, 18.43], [-1.17, -0.4, 18.43], [-1.45, -2.33, 19.22], [-0.0, -0.0, 19.22], [-3.06, -3.43, 20.01], [-7.29, 3.44, 20.01], [-2.4, -1.22, 20.64], [-0.5, -3.4, 20.66], [-6.32, 2.34, 21.4], [-2.56, 0.0, 21.41], [-3.74, -0.42, 22.19], [-6.64, 0.41, 22.2], [-0.3, -1.88, 22.93], [-2.63, -2.7, 22.85], [-2.93, -4.72, 23.72], [-1.35, -2.67, 23.39], [-0.68, -0.29, 25.11], [-1.26, -3.59, 24.35], [-1.9, -8.26, 7.34], [-6.16, 3.6, 7.33], [-5.49, -4.65, 8.31], [-1.76, -6.98, 8.08], [-3.0, -7.24, 8.95], [-5.09, 2.6, 8.96], [-3.99, 0.37, 9.66], [-4.1, -5.02, 9.67], [-4.35, -6.98, 10.42], [-2.9, -4.65, 10.46], [-5.33, 1.22, 11.23], [-2.75, -5.87, 11.22], [-5.33, -5.88, 11.84], [-2.75, 1.23, 11.84], [-1.76, -6.98, 12.63], [-5.49, -4.65, 12.63], [-6.66, -5.05, 13.41], [-1.42, 0.4, 13.41], [-3.18, -6.58, 14.04], [-4.9, 1.93, 14.04], [-2.9, -4.65, 14.82], [-3.73, 2.33, 14.82], [-4.51, -5.75, 15.61], [-3.57, 1.1, 15.61], [-1.6, -8.21, 16.24], [-6.48, 3.55, 16.24], [-5.49, -4.65, 17.02], [-1.76, -6.98, 17.02], [-2.94, -7.38, 17.81], [-5.15, 2.72, 17.81], [-4.01, 0.4, 18.43], [-4.07, -5.05, 18.43], [-3.73, 2.33, 19.22], [-2.9, -4.65, 19.22], [-5.35, 1.22, 20.01], [-2.75, -5.88, 20.01], [-5.32, -5.89, 20.62], [-2.75, 1.23, 20.65], [-1.78, -6.95, 21.43], [-5.45, -4.67, 21.43], [-6.61, -5.06, 22.22], [-1.42, 0.41, 22.25], [-3.15, -6.68, 22.98], [-4.95, 1.96, 22.82], [-5.17, -0.02, 23.47], [-3.8, 2.29, 23.71], [-4.53, -5.85, 24.51], [-3.9, 1.01, 24.55], [-4.18, -3.61, 7.34], [-1.6, -5.7, 7.33], [-0.31, -4.65, 8.31], [-4.04, -2.33, 8.08], [-5.28, -2.59, 8.95], [-0.54, -6.7, 8.96], [-6.89, -4.28, 9.66], [-6.37, -0.37, 9.67], [-6.63, -2.32, 10.42], [-5.18, 0.0, 10.46], [-0.77, -8.08, 11.23], [-5.02, -1.22, 11.22], [-7.61, -1.23, 11.84], [-5.65, -3.43, 11.84], [-4.04, -2.33, 12.63], [-0.31, -4.65, 12.63], [-1.48, -5.05, 13.41], [-4.32, -4.25, 13.41], [-5.46, -1.93, 14.04], [-7.8, -2.72, 14.04], [-5.18, -0.0, 14.82], [-6.63, -2.33, 14.82], [-6.79, -1.1, 15.61], [-6.47, -3.55, 15.61], [-3.88, -3.55, 16.24], [-1.92, -5.75, 16.24], [-0.31, -4.65, 17.02], [-4.04, -2.33, 17.02], [-5.21, -2.72, 17.81], [-0.59, -6.58, 17.81], [-6.91, -4.25, 18.43], [-6.35, -0.4, 18.43], [-6.63, -2.33, 19.22], [-5.18, -0.0, 19.22], [-0.77, -8.08, 20.03], [-5.02, -1.23, 20.01], [-7.63, -1.21, 20.64], [-5.62, -3.45, 20.63], [-4.03, -2.37, 21.39], [-0.36, -4.65, 21.41], [-1.55, -5.03, 22.19], [-4.28, -4.3, 22.22], [-5.39, -2.02, 22.83], [-7.83, -2.54, 22.91], [-8.02, -4.5, 23.56], [-6.57, -2.26, 23.72], [-6.44, -0.99, 24.47], [-6.61, -3.46, 24.53], [-6.38, 1.93, 48.67], [-1.82, -3.32, 46.69], [-4.01, 2.42, 47.25], [-1.36, -6.79, 45.69], [-6.54, 1.58, 44.59], [-7.75, -4.48, 43.08], [-1.4, -3.61, 43.09], [-0.84, -5.87, 41.51], [-6.11, 2.24, 40.72], [-1.83, -3.32, 39.15], [-4.45, -6.52, 39.16], [-1.28, -6.58, 37.59], [-6.58, 1.58, 36.8], [-7.75, -4.48, 35.23], [-1.4, -3.61, 35.23], [-0.84, -5.87, 33.66], [-6.11, 2.24, 32.87], [-1.83, -3.32, 31.3], [-4.45, -6.52, 31.3], [-1.33, -6.56, 29.77], [-6.49, 1.49, 28.94], [-7.62, -4.13, 27.22], [-1.87, -3.41, 27.54], [-1.45, -5.86, 26.1], [-2.65, -0.4, 48.67], [-5.55, -0.99, 46.69], [-0.28, 0.09, 47.25], [-5.09, -4.47, 45.69], [-2.81, -0.75, 44.59], [-4.02, -6.81, 43.08], [-5.13, -1.28, 43.09], [-4.57, -3.55, 41.51], [-2.38, -0.09, 40.72], [-5.56, -0.99, 39.15], [-0.72, -8.84, 39.16], [-5.01, -4.25, 37.59], [-2.85, -0.74, 36.8], [-4.02, -6.81, 35.23], [-5.13, -1.28, 35.23], [-4.57, -3.55, 33.66], [-2.38, -0.09, 32.87], [-5.56, -0.99, 31.3], [-0.72, -8.84, 31.3], [-5.09, -4.26, 29.78], [-2.86, -0.63, 28.87], [-3.81, 2.37, 26.95], [-5.37, -0.82, 27.55], [-4.2, -3.34, 25.99]], "relaxed_positions_A": [[-6.46, 1.04, 7.34], [-3.88, -1.05, 7.33], [-2.59, 0.0, 8.31], [-6.32, 2.32, 8.08], [-7.56, 2.06, 8.95], [-2.82, -2.05, 8.96], [-1.71, -4.28, 9.66], [-1.19, -0.37, 9.67], [-1.45, -2.32, 10.42], [-0.62, -9.3, 10.46], [-3.05, -3.43, 11.23], [-7.3, 3.43, 11.22], [-2.43, -1.23, 11.84], [-0.47, -3.43, 11.84], [-6.32, 2.33, 12.63], [-2.59, 0.0, 12.63], [-3.76, -0.4, 13.41], [-6.6, 0.4, 13.41], [-0.28, -1.93, 14.04], [-2.62, -2.72, 14.04], [0.0, 0.0, 14.82], [-1.45, -2.33, 14.82], [-1.61, -1.1, 15.61], [-1.29, -3.55, 15.61], [-6.16, 1.1, 16.24], [-4.2, -1.1, 16.24], [-2.59, 0.0, 17.02], [-6.32, 2.33, 17.02], [-7.49, 1.93, 17.81], [-2.87, -1.93, 17.81], [-1.73, -4.25, 18.43], [-1.17, -0.4, 18.43], [-1.45, -2.33, 19.22], [0.0, 0.0, 19.22], [-3.06, -3.43, 20.0], [-7.29, 3.43, 20.0], [-2.4, -1.23, 20.63], [-0.5, -3.4, 20.65], [-6.32, 2.34, 21.41], [-2.56, 0.0, 21.41], [-3.74, -0.42, 22.19], [-6.63, 0.42, 22.19], [-0.31, -1.89, 22.92], [-2.64, -2.7, 22.85], [-2.93, -4.72, 23.74], [-1.36, -2.67, 23.4], [-0.66, -0.33, 25.1], [-1.28, -3.6, 24.35], [-1.9, -8.26, 7.34], [-6.16, 3.6, 7.33], [-5.49, -4.65, 8.31], [-1.76, -6.98, 8.08], [-3.0, -7.24, 8.95], [-5.09, 2.6, 8.96], [-3.99, 0.37, 9.66], [-4.1, -5.02, 9.67], [-4.35, -6.98, 10.42], [-2.9, -4.65, 10.46], [-5.33, 1.22, 11.23], [-2.75, -5.87, 11.22], [-5.33, -5.88, 11.84], [-2.75, 1.23, 11.84], [-1.76, -6.98, 12.63], [-5.49, -4.65, 12.63], [-6.66, -5.05, 13.41], [-1.42, 0.4, 13.41], [-3.18, -6.58, 14.04], [-4.9, 1.93, 14.04], [-2.9, -4.65, 14.82], [-3.73, 2.33, 14.82], [-4.51, -5.75, 15.61], [-3.57, 1.1, 15.61], [-1.6, -8.21, 16.24], [-6.48, 3.55, 16.24], [-5.49, -4.65, 17.02], [-1.76, -6.98, 17.02], [-2.94, -7.38, 17.81], [-5.15, 2.72, 17.81], [-4.01, 0.4, 18.43], [-4.07, -5.05, 18.43], [-3.73, 2.33, 19.22], [-2.9, -4.65, 19.22], [-5.35, 1.23, 20.01], [-2.75, -5.88, 20.0], [-5.32, -5.89, 20.62], [-2.75, 1.23, 20.64], [-1.78, -6.95, 21.44], [-5.45, -4.67, 21.42], [-6.62, -5.07, 22.2], [-1.42, 0.42, 22.24], [-3.15, -6.67, 22.97], [-4.95, 1.96, 22.83], [-5.16, -0.01, 23.48], [-3.8, 2.29, 23.73], [-4.51, -5.84, 24.52], [-3.88, 1.01, 24.54], [-4.18, -3.61, 7.34], [-1.6, -5.7, 7.33], [-0.31, -4.65, 8.31], [-4.04, -2.33, 8.08], [-5.28, -2.59, 8.95], [-0.54, -6.7, 8.96], [-6.89, -4.28, 9.66], [-6.37, -0.37, 9.67], [-6.63, -2.32, 10.42], [-5.18, 0.0, 10.46], [-0.77, -8.08, 11.23], [-5.02, -1.22, 11.22], [-7.61, -1.23, 11.84], [-5.65, -3.43, 11.84], [-4.04, -2.33, 12.63], [-0.31, -4.65, 12.63], [-1.48, -5.05, 13.41], [-4.32, -4.25, 13.41], [-5.46, -1.93, 14.04], [-7.8, -2.72, 14.04], [-5.18, 0.0, 14.82], [-6.63, -2.33, 14.82], [-6.79, -1.1, 15.61], [-6.47, -3.55, 15.61], [-3.88, -3.55, 16.24], [-1.92, -5.75, 16.24], [-0.31, -4.65, 17.02], [-4.04, -2.33, 17.02], [-5.21, -2.72, 17.81], [-0.59, -6.58, 17.81], [-6.91, -4.25, 18.43], [-6.35, -0.4, 18.43], [-6.63, -2.33, 19.22], [-5.18, 0.0, 19.22], [-0.77, -8.07, 20.02], [-5.02, -1.23, 20.0], [-7.63, -1.21, 20.63], [-5.63, -3.45, 20.62], [-4.03, -2.36, 21.41], [-0.36, -4.65, 21.41], [-1.54, -5.03, 22.18], [-4.29, -4.29, 22.21], [-5.4, -2.0, 22.82], [-7.84, -2.54, 22.9], [-8.01, -4.51, 23.57], [-6.58, -2.26, 23.7], [-6.46, -0.98, 24.45], [-6.6, -3.47, 24.48], [-6.39, 1.89, 48.7], [-1.84, -3.36, 46.72], [-4.02, 2.38, 47.28], [-1.38, -6.83, 45.72], [-6.55, 1.54, 44.62], [-7.76, -4.52, 43.11], [-1.41, -3.65, 43.12], [-0.85, -5.91, 41.54], [-6.12, 2.2, 40.75], [-1.84, -3.36, 39.18], [-4.46, -6.55, 39.19], [-1.3, -6.62, 37.62], [-6.59, 1.54, 36.83], [-7.76, -4.52, 35.26], [-1.41, -3.65, 35.26], [-0.85, -5.91, 33.69], [-6.12, 2.2, 32.9], [-1.84, -3.36, 31.33], [-4.46, -6.55, 31.33], [-1.34, -6.61, 29.79], [-6.52, 1.5, 28.99], [-7.68, -4.18, 27.32], [-1.85, -3.38, 27.44], [-1.44, -5.91, 26.07], [-2.66, -0.43, 48.7], [-5.57, -1.03, 46.72], [-0.29, 0.06, 47.28], [-5.11, -4.5, 45.72], [-2.82, -0.79, 44.62], [-4.04, -6.85, 43.11], [-5.14, -1.32, 43.12], [-4.58, -3.58, 41.54], [-2.39, -0.12, 40.75], [-5.57, -1.03, 39.18], [-0.74, -8.88, 39.19], [-5.03, -4.29, 37.62], [-2.86, -0.78, 36.83], [-4.04, -6.85, 35.26], [-5.14, -1.32, 35.26], [-4.58, -3.58, 33.69], [-2.39, -0.12, 32.9], [-5.57, -1.03, 31.33], [-0.74, -8.88, 31.33], [-5.04, -4.32, 29.75], [-2.88, -0.66, 28.83], [-3.81, 2.45, 27.02], [-5.42, -0.73, 27.56], [-4.22, -3.29, 25.98]], "largest_force_eV_per_A": 0.048}, "notes_on_the_results": {"warnings": ["The joined cell has rearranged, moving an atom of O in NbBO₄ by 1.4 Å, and another search could end elsewhere.", "The crystals have begun to react or mix, and the values include that. These atoms have lost at least half of their shortest bonds to their own crystal, and are bonded to the other: 1 O of NbBO₄ (from B to Ba).", "Alone, the slab of NbBO₄ has rearranged, moving an atom of O by 1.4 Å, much as in the joined cell. Its bare levels are that slab's, and the work is measured against it."]}, "run_times": ["structure search with the learned potential PET-MAD and D3 (192 atoms): 400 s on 16 vCPUs (Intel Xeon).", "r²SCAN+rVV10 potentials and edges of a bulk crystal in our DFT code, 2 runs (8 to 12 atoms): 6 s each on 16 vCPUs (AMD EPYC).", "HSE06 band edges of a bulk crystal in our DFT code, 2 runs (8 to 12 atoms): 11 to 32 s each on 16 vCPUs (AMD EPYC, Intel Xeon).", "r²SCAN+rVV10 relaxation of a slab in our DFT code, 3 runs (48 to 192 atoms): 73 to 901 s each on 16 vCPUs (AMD EPYC, Intel Xeon).", "r²SCAN+rVV10 single point of a slab in our DFT code, 3 runs (48 to 192 atoms): 82 to 942 s each on 16 vCPUs (AMD EPYC, Intel Xeon)."]}